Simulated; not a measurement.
{"material": "amorphous Al₅₄Mg₂₈Ti₁₀Si₈ oxide", "family": "silicate, aluminate and oxynitride glasses", "design": {"Al": 54, "Mg": 28, "Sr": 0, "La": 0, "Y": 0, "Sc": 0, "Ta": 0, "Ti": 10, "nitrogen": 0}, "nominal_atomic_percent": {"Al": 22.04, "Mg": 11.43, "Ti": 4.08, "Si": 3.27, "O": 59.18}, "method": "One small cell of this glass, which a learned potential quenched from the melt. r²SCAN in the DFT code relaxed the atoms without spin, in a cell whose volume the potential had set, and HSE06 was run on the result. A gap lies between a cell's highest filled and lowest empty levels at Γ, so tail and defect states count. The formation energy is from the elements' crystals and O₂ and N₂ molecules, with no correction. The quench is many orders of magnitude faster than any real melt's, and the glass has no hydrogen or pores, so a deposited film may be denser or lighter. This composition may crystallise or unmix when it is really melted.", "check_against_measurements": "None of these values has been checked against measurements.", "atoms_in_the_cell": {"Al": 18, "Mg": 9, "O": 48, "Si": 2, "Ti": 4}, "shows_crystalline_order": false, "formation_energy_ev_per_atom": -3.075, "r2scan_gap_ev": 3.487, "hse06_gap_ev": 4.856, "relaxation": {"converged": true, "steps": 5, "energy_change_ev": -0.107, "largest_force_left_ev_per_angstrom": 0.062}, "structure_from_the_learned_potential": {"cubic_cell_side_angstrom": 9.866, "positions_angstrom": {"Al": [[9.727, 7.763, 7.291], [5.17, 3.4, 8.841], [4.473, 6.391, 9.135], [7.769, 5.39, 7.88], [8.866, 7.352, 2.999], [1.251, 8.355, 4.811], [3.243, 0.971, 4.614], [4.324, 1.32, 1.514], [7.379, 4.344, 0.73], [3.558, 0.571, 8.749], [5.983, 2.367, 5.538], [3.739, 3.77, 3.855], [1.435, 5.758, 3.418], [1.26, 2.934, 8.798], [5.923, 0.04, 6.591], [7.443, 1.753, 2.501], [7.241, 7.191, 5.51], [3.183, 4.172, 1.126]], "Mg": [[0.391, 5.673, 0.306], [7.946, 1.851, 8.372], [7.035, 4.707, 3.544], [4.129, 6.672, 4.058], [2.049, 5.647, 6.457], [3.129, 8.534, 1.964], [5.711, 9.69, 3.628], [6.142, 9.519, 9.852], [8.539, 0.378, 5.013]], "O": [[0.187, 6.232, 2.254], [1.127, 8.87, 0.913], [8.472, 5.218, 9.509], [5.688, 7.488, 0.127], [9.536, 9.46, 6.853], [2.914, 5.066, 2.682], [1.069, 7.263, 6.152], [6.464, 5.547, 1.756], [2.291, 7.418, 3.699], [7.919, 6.369, 4.127], [2.797, 2.596, 4.663], [0.539, 7.249, 8.854], [9.547, 8.594, 4.067], [9.745, 2.237, 7.79], [3.665, 6.11, 7.545], [4.828, 0.857, 5.434], [3.455, 5.159, 5.14], [1.154, 4.251, 7.42], [3.809, 9.755, 0.559], [7.752, 3.434, 2.177], [2.379, 1.763, 7.879], [1.695, 4.167, 0.198], [3.94, 2.93, 2.17], [5.633, 6.494, 5.424], [2.237, 9.199, 8.3], [7.026, 1.528, 4.188], [0.099, 1.86, 5.395], [8.173, 6.948, 7.037], [6.826, 3.177, 9.39], [6.068, 0.856, 1.773], [6.809, 8.898, 5.388], [7.625, 7.955, 1.887], [8.205, 4.251, 6.582], [5.525, 3.775, 4.466], [4.403, 4.73, 9.837], [3.755, 0.29, 3.071], [2.967, 7.155, 0.158], [8.088, 0.257, 9.566], [5.104, 7.724, 2.715], [0.724, 4.816, 4.767], [6.02, 5.568, 8.047], [5.105, 9.684, 8.089], [8.914, 0.826, 2.376], [6.995, 1.427, 6.742], [2.036, 9.823, 5.396], [4.295, 2.074, 9.584], [0.681, 1.775, 0.248], [5.108, 3.341, 7.027]], "Si": [[6.231, 7.158, 1.636], [1.801, 8.156, 9.442]], "Ti": [[0.976, 0.918, 6.818], [9.607, 0.387, 0.782], [4.866, 5.172, 6.484], [0.007, 3.64, 6.071]]}}, "structure_relaxed_by_dft": {"cubic_cell_side_angstrom": 9.866, "positions_angstrom": {"Al": [[9.751, 7.777, 7.311], [5.154, 3.384, 8.834], [4.484, 6.375, 9.125], [7.755, 5.411, 7.887], [8.881, 7.347, 3.002], [1.263, 8.361, 4.819], [3.228, 0.986, 4.604], [4.326, 1.311, 1.499], [7.354, 4.345, 0.719], [3.531, 0.558, 8.755], [5.982, 2.373, 5.534], [3.732, 3.773, 3.866], [1.443, 5.744, 3.43], [1.246, 2.92, 8.802], [5.913, 0.043, 6.584], [7.459, 1.75, 2.471], [7.26, 7.193, 5.502], [3.187, 4.139, 1.126]], "Mg": [[0.401, 5.671, 0.314], [7.938, 1.847, 8.361], [7.044, 4.7, 3.541], [4.151, 6.685, 4.075], [2.036, 5.639, 6.453], [3.124, 8.543, 1.954], [5.713, 9.729, 3.611], [6.137, 9.516, 9.852], [8.53, 0.404, 5.001]], "O": [[0.202, 6.225, 2.259], [1.165, 8.842, 0.95], [8.468, 5.222, 9.513], [5.691, 7.488, 0.142], [9.532, 9.474, 6.875], [2.92, 5.049, 2.684], [1.083, 7.28, 6.166], [6.45, 5.546, 1.766], [2.298, 7.414, 3.702], [7.94, 6.361, 4.127], [2.794, 2.607, 4.67], [0.551, 7.236, 8.871], [9.549, 8.585, 4.082], [9.738, 2.262, 7.775], [3.649, 6.072, 7.546], [4.832, 0.869, 5.418], [3.46, 5.18, 5.147], [1.107, 4.275, 7.444], [3.829, 9.743, 0.553], [7.747, 3.436, 2.159], [2.351, 1.745, 7.868], [1.692, 4.14, 0.207], [3.96, 2.918, 2.175], [5.661, 6.481, 5.416], [2.212, 9.191, 8.321], [7.027, 1.537, 4.164], [0.079, 1.878, 5.4], [8.193, 6.961, 7.038], [6.815, 3.19, 9.365], [6.074, 0.848, 1.752], [6.813, 8.902, 5.38], [7.636, 7.944, 1.892], [8.178, 4.263, 6.574], [5.522, 3.786, 4.476], [4.414, 4.718, 9.843], [3.758, 0.296, 3.07], [2.979, 7.138, 0.151], [8.094, 0.275, 9.566], [5.119, 7.729, 2.723], [0.728, 4.842, 4.799], [6.009, 5.612, 8.041], [5.099, 9.675, 8.079], [8.923, 0.822, 2.362], [7.001, 1.42, 6.719], [2.027, 9.839, 5.387], [4.274, 2.066, 9.575], [0.684, 1.716, 0.225], [5.117, 3.352, 7.018]], "Si": [[6.239, 7.158, 1.642], [1.806, 8.14, 9.467]], "Ti": [[0.938, 0.94, 6.818], [9.609, 0.359, 0.782], [4.867, 5.168, 6.469], [9.856, 3.664, 6.1]]}}, "run_times": ["a learned potential's quench at 7 K/ps in LAMMPS, 4 melts to a run, 4 runs (399 to 400 atoms): 3,070 to 3,106 s each on 4 vCPUs (AMD EPYC).", "a learned potential's quench of 6 small cells in LAMMPS (81 atoms): 233 s on 4 vCPUs (AMD EPYC).", "r²SCAN relaxation, 6 runs (81 to 83 atoms): 24 to 71 s each on 16 vCPUs (AMD EPYC, Intel Xeon).", "r²SCAN single point, 6 runs (81 to 83 atoms): 6 to 14 s each on 16 vCPUs (AMD EPYC, Intel Xeon).", "HSE06 single point, 6 runs (81 to 83 atoms): 12 to 31 s each on 16 vCPUs (AMD EPYC, Intel Xeon)."]}